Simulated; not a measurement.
{"property": "nucleation of a metal on a surface: a small cluster, flat against heaped", "metal": "Ru", "atoms": 3, "substrate": "Ir(111)", "series": ["Ru clusters on Ir(111), by the number of atoms", "Clusters of 3 atoms on Ir(111), by the metal", "Clusters of 3 Ru atoms, by the substrate"], "slab": "The slab was cut from the bulk crystal, and its lowest 32 atoms are held. Its cell has 64 atoms.", "method": "Plane-wave PAW DFT, with a dipole correction, a 3×3 k-mesh and 0.15 eV of Gaussian smearing, from which the energies are extrapolated to none. r²SCAN+rVV10 (cutoff 570 eV) chose the structures. RPBE (420 eV) and PBEsol (420 eV) relaxed those again wherever they give a value, with no wider search. Each of these has its own lattice constant. In the DFT code each final energy had a search for lower electronic states with collinear spins, which doesn't try every magnetic order. There is no spin–orbit, zero-point or thermal term, and no vibrations were calculated. The free atom is in each method's lowest state, which needn't be the real atom's.", "search": "The learned potentials PET-MAD-S v1.6.0 and PET-OMat-S v1.0.0 (with D3) relaxed 200 random, grown and altered starts, and any that split or came within 4.3 Å of its periodic image was dropped. r²SCAN+rVV10 at 450 eV on a 2×2 k-mesh shifted off Γ began to relax 10 of their low structures, and went on with 5, of which 5 had the full settings. A potential also chose some of the relaxations' steps, but every structure here ends on DFT's own forces (at most 0.06 eV/Å, or 0.08 in the other relaxed methods).", "definitions": "A cluster is heaped if an atom sits on top of others, or stands over 1.2 Å above one and clearly further from the slab, so an upright one counts. Any other is called flat, and can be tilted, puckered or even three-dimensional. Either may be a saddle. One under which a bond of the slab has parted counts apart, as reacted. Reactions, alloying and defects weren't searched for. But for their difference, the energies are of the lower of flat and heaped, and a positive binding is a gain.", "known_errors": "This method missed our own marks against measurements. In r²SCAN+rVV10, dimers' binding on metals had a median error of 47% (0.09 eV; always guessing the measured median gives 34%), too strong in 6 of 14, with the right sign in 10 of 11 changes over 0.1 eV. Lone atoms' binding, nearly all on metals, had a median error of 26% (0.53 eV; always guessing the measured median gives 15%), too strong in 21 of 26, with the right sign in 48 of 62 changes over 0.1 eV. Whether the flat cluster of six is the lower gave the observed wetting in 50 of 59 pairs, and wrongly said 'wets' in 9 and 'does not wet' in 0, while guessing that metals alone are wetted gets 50. No nitride, silica or passivated face was among these. A search of twice the effort from another seed, on 25 random pairs of this sort, ended over 0.1 eV lower for 8 of 129 structures and as much higher for 1 (by at most 1.2 eV, or 11% of that one's binding against free atoms). It found 6 forms that the first hadn't, and missed 3. With a denser mesh (and a metal one layer thicker) or a wider sheet, the binding per atom of 12 clusters of four against free atoms moved by at most 0.09 eV (2%). Heaped less flat moved by at most 0.11 eV (10% of its mean size), but for one case whose new search missed the lowest heap, by 2.0 eV.", "energies_eV": {"heaped less flat, for the whole cluster (positive if flat is lower)": {"r²SCAN+rVV10": 2.16, "RPBE": 1.69, "PBEsol": 2.11}, "binding per atom, against lone adatoms": {"r²SCAN+rVV10": 0.42, "RPBE": 0.47, "PBEsol": 0.64}, "binding of the last atom, against a lone adatom": {"r²SCAN+rVV10": 0.95, "RPBE": 0.85, "PBEsol": 1.12}, "energy per atom over the bulk metal": {"r²SCAN+rVV10": 1.3, "RPBE": 1.2, "PBEsol": 1.45}, "binding per atom, against free atoms": {"r²SCAN+rVV10": 5.37, "RPBE": 4.78, "PBEsol": 6.31}}, "agreement_on_the_sign": {"heaped less flat, for the whole cluster (positive if flat is lower)": "all 3 methods agree", "binding per atom, against lone adatoms": "all 3 methods agree"}, "changes_of_form": ["The methods' values for the flat cluster are of unlike magnetic states, whose atoms' moments sum to 5.1 μB in r²SCAN+rVV10, 1.1 μB in RPBE and 0.0 μB in PBEsol."], "structures_in_r²SCAN+rVV10": {"surface_cell_ang": [[10.84, 0.0], [5.42, 9.39]], "flat": {"shape": "planar", "raised_atoms": 0, "distances_between_neighbours_ang": [2.51, 2.51, 2.51], "each_atom's_nearest_in_the_slab_ang": ["Ir 2.53, Ir 2.53, Ir 2.65", "Ir 2.53, Ir 2.53, Ir 2.65", "Ir 2.53, Ir 2.53, Ir 2.65"], "heights_over_the_clean_slab's_highest_atom_but_H_ang": [2.05, 2.05, 2.05], "largest_move_of_a_slab_atom_but_H_ang": 0.09, "bader_charge_e": 0.64, "atoms'_Hirshfeld_moments_muB": [1.7, 1.7, 1.7], "moment_of_the_cell_muB": 5.3, "work_function_eV": 4.5, "binding_within_the_cluster_lifted_off_and_frozen_eV": 6.22, "binding_of_that_frozen_cluster_to_the_slab_eV": 9.91, "distance_to_its_periodic_image_ang": 8.3, "atoms_from_its_middle_ang": ["Ru 0.00 -1.45 0.00", "Ru 1.26 0.72 0.00", "Ru -1.26 0.73 0.00"], "nearest_slab_atoms_ang": ["Ir 1.42 -0.82 -1.99", "Ir 0.00 1.64 -1.99", "Ir -1.42 -0.82 -1.99", "Ir 0.00 -3.18 -2.00", "Ir -2.75 1.59 -2.00", "Ir 2.75 1.59 -2.00"]}, "heaped": {"shape": "planar", "raised_atoms": 1, "distances_between_neighbours_ang": [2.26, 2.28], "each_atom's_nearest_in_the_slab_ang": ["Ir 2.44, Ir 2.44, Ir 2.51", "Ir 3.31", "Ir 2.48, Ir 2.48, Ir 2.63"], "heights_over_the_clean_slab's_highest_atom_but_H_ang": [1.88, 3.38, 2.01], "largest_move_of_a_slab_atom_but_H_ang": 0.13, "bader_charge_e": 0.54, "atoms'_Hirshfeld_moments_muB": [-1.1, 1.3, 1.3], "moment_of_the_cell_muB": 1.4, "work_function_eV": 4.24, "binding_within_the_cluster_lifted_off_and_frozen_eV": 5.56, "binding_of_that_frozen_cluster_to_the_slab_eV": 8.4, "distance_to_its_periodic_image_ang": 8.0, "atoms_from_its_middle_ang": ["Ru 0.00 1.74 -0.54", "Ru 0.00 0.03 0.96", "Ru 0.00 -1.77 -0.41"], "nearest_slab_atoms_ang": ["Ir -1.46 2.47 -2.36", "Ir 1.46 2.47 -2.36", "Ir -1.44 -2.26 -2.37", "Ir 1.44 -2.26 -2.37", "Ir 0.00 0.00 -2.36"]}}, "lone_adatom": {"binding_against_the_free_atom_eV": {"r²SCAN+rVV10": 4.95, "RPBE": 4.3, "PBEsol": 5.67}, "in_r²SCAN+rVV10": {"each_atom's_nearest_in_the_slab_ang": ["Ir 2.47, Ir 2.47, Ir 2.47"], "heights_over_the_clean_slab's_highest_atom_but_H_ang": [1.89], "largest_move_of_a_slab_atom_but_H_ang": 0.1, "bader_charge_e": 0.34, "atoms'_Hirshfeld_moments_muB": [2.3], "moment_of_the_cell_muB": 3.0, "work_function_eV": 4.84}}, "free_atom's_unpaired_electrons": {"r²SCAN+rVV10": 4.0, "RPBE": 4.0, "PBEsol": 4.0}, "bulk_metal_cohesive_energy_eV": {"r²SCAN+rVV10": 6.67, "RPBE": 5.98, "PBEsol": 7.77}, "clean_slab_in_r²SCAN+rVV10": {"work_function_eV": 5.57}, "other_runs": "Those of the lone adatom, the clean slab and the other references are in this pair's record of two atoms, and each smaller cluster's in its own.", "run_times": ["search for a cluster's structures on the learned potential PET-MAD-S v1.6.0 (67 atoms): 455 s on 8 vCPUs (AMD EPYC).", "search for a cluster's structures on the learned potential PET-OMat-S v1.0.0 (67 atoms): 336 s on 8 vCPUs (AMD EPYC).", "r²SCAN+rVV10 points of a first look at a cluster (first steps chosen on PET-MAD-S v1.6.0, corrected to them), in the DFT code, 7 runs (67 atoms): 184 to 1,186 s each on 8 vCPUs (AMD EPYC, Intel Xeon).", "r²SCAN+rVV10 points of a first look at a cluster (first steps chosen on PET-OMat-S v1.0.0, corrected to them), in the DFT code, 3 runs (67 atoms): 267 to 445 s each on 8 vCPUs (AMD EPYC, Intel Xeon).", "r²SCAN+rVV10 points that relax a cluster, with the search for lower states (first steps chosen on PET-MAD-S v1.6.0, corrected to them), in the DFT code, 4 runs (67 atoms): 2,330 to 4,359 s each on 16 vCPUs (AMD EPYC, Intel Xeon).", "r²SCAN+rVV10 points that relax a cluster, with the search for lower states (first steps chosen on PET-OMat-S v1.0.0, corrected to them), in the DFT code (67 atoms): 2,506 s on 16 vCPUs (AMD EPYC).", "RPBE points that relax a cluster, with the search for lower states (first steps chosen on PET-MAD-S v1.6.0, corrected to them), in the DFT code, 2 runs (67 atoms): 363 to 726 s each on 16 vCPUs (AMD EPYC, Intel Xeon).", "PBEsol points that relax a cluster, with the search for lower states (first steps chosen on PET-MAD-S v1.6.0, corrected to them), in the DFT code, 2 runs (67 atoms): 422 to 819 s each on 16 vCPUs (AMD EPYC).", "r²SCAN+rVV10 single points of a cluster lifted off its slab, with the search for lower states, in the DFT code, 2 runs (3 atoms): 195 to 334 s each on 8 vCPUs (AMD EPYC, Intel Xeon)."]}